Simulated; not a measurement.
{"material": "R-3m BaTiF₆(01-12) on I-42d AgAlTe₂(110)", "family": "junctions of semiconductors and insulators", "design": {"substrate": "AgAlTe2", "film": "BaTiF6", "fit": 1}, "method": "One abrupt interface between two stoichiometric slabs in vacuum, at 0 K, with the film strained to the substrate. Indices are on the axes of each space group's standard setting. Each crystal was relaxed beforehand in r²SCAN+rVV10 in VASP. The learned potential PET-MAD ranked its faces and endings, and with D3 chose the arrangement, and but for magnetic metals and some other magnets set the film's thinning and inner displacements and each slab's far face, which DFT holds as they are. r²SCAN+rVV10 in our DFT code (PAW, 480 eV, dipole correction) relaxed up to 6 Å on each side of the interface, and the same atoms of each slab alone, for up to three pairs of endings. The values are those of the pair with the highest work of separation less the cost of its two cuts, which is the potential's less what the bare slabs gain in DFT. Band edges are those of the unstrained bulk crystals in HSE06, plus any spin–orbit shift from r²SCAN in VASP, lined up by the atoms' potentials in each slab's middle, and followed to the interface along any field there.", "check_against_measurements": {"summary": "The valence offsets were compared with published measurements on 103 pairs, whatever face was measured, and the conduction offsets on 40, many of them derived from measured gaps. They were 0.91 and 0.93 eV off (root mean square). Half of the valence offsets were within 0.38 eV, but 19 missed by over 1 eV, and the worst by 3.9 eV. Sorted afterwards, those with a face that is said to be made neutral by a partly filled plane, or with a warning of a field, did no better than predicting no change, and those with a gap of over 6 eV were about 1.2 eV off. The work and the dipole are unchecked. About a fifth of the library was added after this comparison: most of its magnets, ordered alloys and semimetals, every crystal of over 24 atoms, and those with Pr, Nd or a noble gas.", "properties": {"valence offset": {"bar": "missed, with a mean error in a change of 0.92 eV, against a bar of 0.35 and 1.76 for predicting no change", "least_change_taken_as_resolved": "0.95 eV"}, "conduction offset": {"bar": "missed, with a mean error in a change of 0.70 eV, against a bar of 0.35 and 1.42 for predicting no change", "least_change_taken_as_resolved": "0.95 eV"}}}, "known_limit": "Our DFT code often warns that a k-mesh, which is shifted off Γ, lacks the crystal's symmetry. For 107 bulk crystals with that warning, the HSE06 gaps were within 0.1 eV of VASP's. Its effect on the slabs is untested.", "warnings": ["Nothing tests how far the two crystals would react in time, or whether this interface could be grown. Other faces, endings or oxygen contents can give very different values."], "caution": "Some of these results are doubtful; see the notes after them.", "substrate": {"formula": "AgAlTe2", "space_group": "I-42d", "lattice_lengths_A": [6.338, 6.338, 12.03], "face": "(110)", "cells_in_the_ending": 1, "outer_planes_before_relaxing": "AgAlTe₂, AgAlTe₂ at 2.3 Å", "on_the_relaxed_bare_face": "each element's outermost atom lies at a depth of 0.0 Å for Te, 1.2 Å for Al and 1.3 Å for Ag", "hse06_gap_eV": 1.96, "r2scan_rvv10_gap_without_spin_orbit_coupling_eV": 1.71, "spin_orbit_coupling_included": true, "bare_ionisation_energy_eV": 5.51, "bare_electron_affinity_eV": 3.55}, "film": {"formula": "BaTiF6", "space_group": "R-3m", "lattice_lengths_A": [7.346, 7.346, 7.177], "face": "(01-12)", "cells_in_the_ending": 1, "outer_planes_before_relaxing": "F, F₂ at 1.1 Å, BaTi at 1.7 Å, F₂ at 2.3 Å", "on_the_relaxed_bare_face": "each element's outermost atom lies at a depth of 0.0 Å for F, 1.6 Å for Ti and 1.9 Å for Ba", "note": "The lattice lengths are the unstrained crystal's, and the bare levels the strained film's.", "hse06_gap_eV": 6.64, "r2scan_rvv10_gap_without_spin_orbit_coupling_eV": 4.98, "spin_orbit_coupling_included": true, "bare_ionisation_energy_eV": 10.33, "bare_electron_affinity_eV": 3.69}, "fit": "3 cells of BaTiF₆(01-12) on 2 of AgAlTe₂(110), with [2-201] along [1-10], in 107.8 Å² and 216 atoms; the film is strained by +3.7% and −3.1% in the plane and −0.3% along its normal", "values": {"valence_offset_eV": -6.06, "conduction_offset_eV": -1.39, "work_of_separation_J_per_m2": 0.44, "shortest_distance_across_A": 1.79, "interface_dipole_eV": -1.24, "alignment": "staggered (type II), with the lower conduction edge in BaTiF₆ and the higher valence edge in AgAlTe₂"}, "standard_errors": {"valence_offset_eV": 0.2, "conduction_offset_eV": 0.2, "interface_dipole_eV": 0.2}, "definitions": {"valence_offset_eV": "The film's valence edge less the substrate's.", "conduction_offset_eV": "The film's conduction edge less the substrate's.", "work_of_separation_J_per_m2": "The energy to part the interface into two relaxed slabs, with the film still strained.", "shortest_distance_across_A": "The shortest distance between an atom of the substrate and one of the film.", "interface_dipole_eV": "How far joining raises the film's levels against the substrate's, from where a common vacuum level puts them.", "standard_errors": "Rough allowances for tied endings, a field in a slab, charge in r²SCAN's bands or a semimetal's gap on the k-mesh. They aren't statistical, and leave out the method's own error."}, "search": ["the learned potential PET-MAD, with D3's dispersion, relaxed 32 placings, and has a work of separation of 0.57 J/m² for this one", "AgAlTe₂ ends, before relaxing and in one cell of its face, in AgAlTe₂, AgAlTe₂ at 2.3 Å", "BaTiF₆ ends, before relaxing and in one cell of its face, in F, F₂ at 1.1 Å, BaTi at 1.7 Å, F₂ at 2.3 Å"], "other_endings": [], "bonding": "shortest distance across 1.79 Å (F–Al, the film's atom first); contacts within 1.17 times their covalent radii and 0.7 Å of both atoms' shortest: F–Al 1.9 per nm² at 1.79–1.81 Å, Ba–Te 1.9 per nm² at 3.48–3.55 Å", "structure": {"cell_A": [[5.355, 7.187, 0.0], [-9.647, 7.187, 0.0], [0.0, 0.0, 53.76]], "symbols": "Te Ag Al Te Te Ag Al Te Te Ag Al Te Te Ag Al Te Te Ag Al Te Te Ag Al Te Te Ag Al Te Te Ag Al Te Te Ag Al Te Te Ag Al Te Te Ag Al Te Te Ag Al Te Te Ag Al Te Te Ag Al Te Te Ag Al Te Te Ag Al Te Te Ag Al Te Te Ag Al Te F F F Ba Ti F F F F F F Ba Ti F F F F F F Ba Ti F F F F F F Ba Ti F F F F F F Ba Ti F F F F F F Ba Ti F F F F F F Ba Ti F F F F F F Ba Ti F F F F F F Ba Ti F F F F F F Ba Ti F F F F F F Ba Ti F F F F F F Ba Ti F F F F F F Ba Ti F F F F F F Ba Ti F F F F F F Ba Ti F F F F F F Ba Ti F F F F F F Ba Ti F F F F F F Ba Ti F F F", "substrate_atoms": 72, "positions_from_the_learned_potential_A": [[0.2, 2.84, 7.24], [-0.34, 0.5, 8.51], [2.14, 3.8, 8.51], [2.62, 6.29, 7.89], [-5.67, 9.89, 9.98], [-0.66, 3.46, 9.79], [-5.91, 7.27, 10.07], [-0.85, 6.29, 10.22], [2.86, 6.36, 12.21], [-6.97, 10.78, 12.3], [0.0, 0.0, 12.3], [0.08, 2.62, 12.39], [-0.99, 6.22, 14.45], [-5.9, 7.19, 14.54], [-1.07, 3.59, 14.54], [-5.71, 9.96, 14.63], [0.19, 2.77, 16.69], [0.0, 0.0, 16.78], [-6.97, 10.78, 16.78], [2.76, 6.22, 16.87], [-5.82, 9.81, 18.93], [-1.07, 3.59, 19.02], [-5.9, 7.19, 19.02], [-0.89, 6.36, 19.11], [2.9, 6.31, 21.15], [-6.84, 10.71, 21.42], [-9.62, 7.19, 21.27], [0.16, 2.62, 21.26], [-0.94, 6.19, 23.33], [-5.69, 7.06, 23.81], [-1.16, 3.57, 23.33], [-5.74, 9.88, 23.83], [-0.22, 2.62, 25.5], [4.45, 7.11, 25.03], [2.24, 3.46, 25.78], [2.27, 6.0, 26.2], [-1.94, 10.03, 7.24], [-2.49, 7.69, 8.51], [-0.0, 10.99, 8.51], [-4.88, 6.29, 7.89], [-3.52, 2.7, 9.98], [-2.8, 10.65, 9.79], [1.59, 7.27, 10.07], [-8.35, 6.29, 10.22], [-4.64, 6.36, 12.21], [0.53, 10.78, 12.3], [-2.15, 7.19, 12.3], [-2.07, 9.81, 12.39], [-3.14, 13.4, 14.45], [1.6, 7.19, 14.54], [-3.22, 10.78, 14.54], [-3.56, 2.77, 14.63], [-1.96, 9.96, 16.69], [-2.15, 7.19, 16.78], [0.53, 10.78, 16.78], [-4.74, 6.22, 16.87], [1.68, 9.81, 18.93], [-3.22, 10.78, 19.02], [1.6, 7.19, 19.02], [-8.39, 6.36, 19.11], [-4.69, 6.4, 21.21], [0.34, 10.84, 21.14], [-2.17, 7.17, 21.26], [-2.2, 9.79, 21.37], [-3.09, 13.45, 23.42], [1.78, 7.01, 23.65], [-3.25, 10.83, 23.57], [1.76, 9.82, 23.29], [-1.85, 10.16, 25.62], [-2.56, 7.53, 25.17], [-4.64, 3.55, 25.49], [-4.61, 6.03, 26.12], [-2.7, 6.32, 46.52], [-5.71, 7.62, 45.35], [-5.47, 11.93, 45.48], [-4.14, 9.81, 44.59], [-1.85, 6.21, 44.95], [-2.82, 12.14, 44.27], [-3.05, 7.49, 44.16], [-1.69, 9.82, 43.4], [-1.12, 6.1, 43.19], [-4.71, 10.97, 42.21], [-4.84, 8.44, 42.29], [-3.66, 6.14, 41.78], [-1.01, 9.73, 41.63], [-2.28, 8.49, 41.1], [-2.19, 11.03, 41.04], [-1.22, 6.1, 40.26], [-5.28, 9.69, 39.94], [-4.22, 7.35, 39.15], [-3.98, 11.98, 39.18], [-2.81, 9.69, 38.54], [-5.49, 6.1, 38.54], [-1.41, 12.03, 37.94], [-1.65, 7.4, 37.92], [-5.35, 9.7, 37.15], [-4.76, 6.09, 36.82], [-3.35, 10.94, 36.03], [-3.47, 8.38, 36.06], [-2.3, 6.1, 35.43], [-4.62, 9.69, 35.43], [-0.9, 8.44, 34.83], [-0.78, 11.0, 34.8], [-4.84, 6.1, 34.03], [-3.9, 9.69, 33.71], [-2.83, 7.23, 32.88], [-2.62, 12.0, 32.83], [-1.53, 9.65, 32.42], [-4.11, 5.99, 32.34], [-5.17, 12.08, 31.79], [-5.26, 7.29, 31.66], [-4.2, 9.81, 30.87], [-3.43, 5.75, 30.58], [-2.0, 10.64, 29.76], [-2.37, 8.19, 30.42], [-6.11, 5.92, 29.42], [-3.35, 9.39, 29.26], [-4.65, 8.13, 28.89], [-4.17, 10.77, 28.34], [-2.31, 8.47, 28.02], [2.3, 6.32, 46.52], [-0.71, 7.62, 45.35], [-5.83, 4.74, 45.48], [0.87, 9.81, 44.59], [3.15, 6.21, 44.95], [-3.17, 4.95, 44.27], [1.95, 7.49, 44.16], [-2.05, 2.63, 43.4], [3.89, 6.1, 43.19], [-5.07, 3.79, 42.21], [0.16, 8.44, 42.29], [1.34, 6.14, 41.78], [-1.36, 2.55, 41.63], [2.72, 8.49, 41.1], [-2.55, 3.84, 41.04], [3.78, 6.1, 40.26], [-0.28, 9.69, 39.94], [0.78, 7.35, 39.15], [-4.33, 4.79, 39.18], [-3.17, 2.5, 38.54], [-0.49, 6.1, 38.54], [-1.76, 4.85, 37.94], [3.35, 7.4, 37.92], [-0.35, 9.7, 37.15], [0.24, 6.09, 36.82], [-3.7, 3.76, 36.03], [1.53, 8.38, 36.06], [2.7, 6.1, 35.43], [0.38, 9.69, 35.43], [-1.25, 1.25, 34.83], [-1.14, 3.81, 34.8], [0.16, 6.1, 34.03], [1.1, 9.69, 33.71], [2.22, 7.27, 32.91], [-2.93, 4.71, 32.99], [-1.77, 2.47, 32.45], [0.88, 6.11, 32.31], [-5.39, 4.7, 31.81], [-0.13, 7.54, 31.69], [1.66, 9.71, 30.59], [1.64, 6.11, 30.56], [-2.37, 3.82, 28.63], [3.08, 8.39, 28.75], [-1.12, 6.23, 29.22], [1.72, 9.66, 28.76], [0.51, 8.27, 28.62], [-4.97, 3.74, 28.62], [1.55, 9.76, 26.7], [-7.7, 6.32, 46.52], [4.29, 7.62, 45.35], [-0.83, 4.74, 45.48], [0.51, 2.62, 44.59], [-6.85, 6.21, 44.95], [1.83, 4.95, 44.27], [-8.06, 7.49, 44.16], [-6.69, 9.82, 43.4], [-6.12, 6.1, 43.19], [-0.07, 3.79, 42.21], [-0.2, 1.25, 42.29], [-3.3, 13.32, 41.78], [-6.01, 9.73, 41.63], [-7.29, 8.49, 41.1], [2.45, 3.84, 41.04], [-6.22, 6.1, 40.26], [-0.63, 2.5, 39.94], [-9.22, 7.35, 39.15], [0.67, 4.79, 39.18], [1.83, 2.5, 38.54], [4.51, 6.1, 38.54], [3.24, 4.85, 37.94], [-6.65, 7.4, 37.92], [-0.71, 2.51, 37.15], [-4.41, 13.28, 36.82], [1.3, 3.76, 36.03], [-8.47, 8.38, 36.06], [-7.3, 6.1, 35.43], [0.02, 2.5, 35.43], [-5.9, 8.44, 34.83], [-5.78, 11.0, 34.8], [-4.48, 13.29, 34.03], [0.75, 2.5, 33.71], [-7.91, 7.35, 32.75], [1.98, 4.72, 32.83], [-6.42, 9.63, 32.35], [-3.85, 13.28, 32.31], [-0.47, 4.97, 31.62], [4.66, 7.41, 31.57], [0.54, 2.56, 30.75], [-3.2, 13.14, 30.5], [-6.87, 10.84, 29.79], [-7.11, 8.37, 29.86], [4.01, 5.93, 29.27], [1.41, 2.51, 29.16], [0.48, 1.15, 28.38], [0.49, 3.98, 28.55], [-7.15, 9.86, 27.35]], "relaxed_positions_A": [[0.2, 2.84, 7.24], [-0.34, 0.5, 8.51], [2.14, 3.8, 8.51], [2.62, 6.29, 7.89], [-5.67, 9.89, 9.98], [-0.66, 3.46, 9.79], [-5.91, 7.27, 10.07], [-0.85, 6.29, 10.22], [2.86, 6.36, 12.21], [-6.97, 10.78, 12.3], [0.0, 0.0, 12.3], [0.08, 2.62, 12.39], [-0.99, 6.22, 14.45], [-5.9, 7.19, 14.54], [-1.07, 3.59, 14.54], [-5.71, 9.96, 14.63], [0.19, 2.77, 16.69], [0.0, 0.0, 16.78], [-6.97, 10.78, 16.78], [2.76, 6.22, 16.87], [-5.82, 9.81, 18.93], [-1.07, 3.59, 19.02], [-5.9, 7.19, 19.02], [-0.89, 6.36, 19.11], [2.92, 6.3, 21.16], [-6.83, 10.7, 21.42], [-9.61, 7.19, 21.27], [0.17, 2.62, 21.28], [-0.91, 6.18, 23.32], [-5.69, 7.04, 23.83], [-1.15, 3.55, 23.34], [-5.74, 9.86, 23.86], [-0.27, 2.67, 25.58], [4.43, 7.18, 25.01], [2.22, 3.48, 25.76], [2.25, 6.03, 26.2], [-1.94, 10.03, 7.24], [-2.49, 7.69, 8.51], [-0.0, 10.99, 8.51], [-4.88, 6.29, 7.89], [-3.52, 2.7, 9.98], [-2.8, 10.65, 9.79], [1.59, 7.27, 10.07], [-8.35, 6.29, 10.22], [-4.64, 6.36, 12.21], [0.53, 10.78, 12.3], [-2.15, 7.19, 12.3], [-2.07, 9.81, 12.39], [-3.14, 13.4, 14.45], [1.6, 7.19, 14.54], [-3.22, 10.78, 14.54], [-3.56, 2.77, 14.63], [-1.96, 9.96, 16.69], [-2.15, 7.19, 16.78], [0.53, 10.78, 16.78], [-4.74, 6.22, 16.87], [1.68, 9.81, 18.93], [-3.22, 10.78, 19.02], [1.6, 7.19, 19.02], [-8.39, 6.36, 19.11], [-4.69, 6.4, 21.23], [0.35, 10.84, 21.14], [-2.17, 7.17, 21.25], [-2.2, 9.8, 21.38], [-3.11, 13.45, 23.46], [1.8, 7.02, 23.62], [-3.26, 10.82, 23.58], [1.75, 9.82, 23.32], [-1.86, 10.17, 25.66], [-2.5, 7.55, 25.1], [-4.65, 3.56, 25.5], [-4.53, 6.05, 26.16], [-2.71, 6.33, 46.47], [-5.71, 7.63, 45.31], [-5.48, 11.94, 45.44], [-4.14, 9.82, 44.55], [-1.86, 6.22, 44.91], [-2.82, 12.15, 44.23], [-3.06, 7.49, 44.12], [-1.7, 9.83, 43.35], [-1.12, 6.11, 43.15], [-4.72, 10.98, 42.16], [-4.85, 8.44, 42.24], [-3.66, 6.14, 41.74], [-1.01, 9.74, 41.59], [-2.29, 8.49, 41.06], [-2.2, 11.04, 41.0], [-1.22, 6.11, 40.22], [-5.28, 9.69, 39.9], [-4.22, 7.36, 39.1], [-3.98, 11.98, 39.14], [-2.82, 9.7, 38.5], [-5.49, 6.1, 38.5], [-1.41, 12.04, 37.9], [-1.66, 7.41, 37.87], [-5.36, 9.7, 37.1], [-4.77, 6.1, 36.78], [-3.35, 10.95, 35.98], [-3.47, 8.39, 36.02], [-2.31, 6.1, 35.38], [-4.63, 9.7, 35.38], [-0.9, 8.45, 34.78], [-0.79, 11.01, 34.75], [-4.84, 6.11, 33.99], [-3.9, 9.69, 33.66], [-2.83, 7.24, 32.88], [-2.61, 12.01, 32.85], [-1.51, 9.67, 32.33], [-4.1, 6.0, 32.28], [-5.16, 12.07, 31.76], [-5.25, 7.3, 31.63], [-4.14, 9.8, 30.92], [-3.42, 5.75, 30.55], [-1.99, 10.63, 29.79], [-2.36, 8.16, 30.41], [-6.12, 5.94, 29.33], [-3.35, 9.38, 29.27], [-4.68, 8.16, 28.94], [-4.19, 10.8, 28.43], [-2.32, 8.48, 28.04], [2.29, 6.33, 46.47], [-0.71, 7.63, 45.31], [-5.83, 4.75, 45.44], [0.86, 9.82, 44.55], [3.14, 6.22, 44.91], [-3.18, 4.96, 44.23], [1.94, 7.49, 44.12], [-2.05, 2.64, 43.35], [3.88, 6.11, 43.15], [-5.07, 3.79, 42.16], [0.15, 8.44, 42.24], [1.34, 6.14, 41.74], [-1.37, 2.55, 41.59], [2.71, 8.49, 41.06], [-2.55, 3.85, 41.0], [3.78, 6.11, 40.22], [-0.28, 9.69, 39.9], [0.78, 7.36, 39.1], [-4.34, 4.8, 39.14], [-3.17, 2.51, 38.5], [-0.49, 6.1, 38.5], [-1.77, 4.85, 37.9], [3.34, 7.41, 37.87], [-0.36, 9.7, 37.1], [0.23, 6.1, 36.78], [-3.71, 3.76, 35.98], [1.53, 8.39, 36.02], [2.69, 6.1, 35.38], [0.37, 9.7, 35.38], [-1.26, 1.26, 34.78], [-1.14, 3.82, 34.75], [0.16, 6.11, 33.99], [1.1, 9.69, 33.66], [2.22, 7.29, 32.9], [-2.93, 4.72, 32.98], [-1.76, 2.5, 32.32], [0.89, 6.11, 32.25], [-5.39, 4.73, 31.78], [-0.13, 7.54, 31.68], [1.6, 9.67, 30.63], [1.69, 6.11, 30.55], [-2.36, 3.78, 28.76], [3.07, 8.38, 28.86], [-1.14, 6.2, 29.05], [1.7, 9.64, 28.78], [0.47, 8.26, 28.67], [-4.96, 3.75, 28.73], [1.54, 9.79, 26.77], [-7.71, 6.33, 46.47], [4.29, 7.63, 45.31], [-0.83, 4.75, 45.44], [0.51, 2.63, 44.55], [-6.86, 6.22, 44.91], [1.83, 4.96, 44.23], [-8.06, 7.49, 44.12], [-6.7, 9.83, 43.35], [-6.12, 6.11, 43.15], [-0.07, 3.79, 42.16], [-0.2, 1.26, 42.24], [-3.31, 13.33, 41.74], [-6.02, 9.74, 41.59], [-7.29, 8.49, 41.06], [2.45, 3.85, 41.0], [-6.22, 6.11, 40.22], [-0.64, 2.51, 39.9], [-9.22, 7.36, 39.1], [0.66, 4.8, 39.14], [1.83, 2.51, 38.5], [4.51, 6.1, 38.5], [3.23, 4.85, 37.9], [-6.66, 7.41, 37.87], [-0.71, 2.52, 37.1], [-4.41, 13.29, 36.78], [1.29, 3.76, 35.98], [-8.47, 8.39, 36.02], [-7.31, 6.1, 35.38], [0.02, 2.51, 35.38], [-5.9, 8.45, 34.78], [-5.79, 11.01, 34.75], [-4.49, 13.3, 33.99], [0.74, 2.51, 33.66], [-7.9, 7.35, 32.76], [1.99, 4.73, 32.85], [-6.43, 9.65, 32.26], [-3.83, 13.28, 32.26], [-0.46, 4.98, 31.58], [4.68, 7.41, 31.55], [0.57, 2.55, 30.76], [-3.17, 13.12, 30.47], [-6.86, 10.84, 29.79], [-7.11, 8.38, 29.88], [4.04, 5.93, 29.18], [1.42, 2.51, 29.12], [0.47, 1.12, 28.43], [0.46, 3.99, 28.62], [-7.18, 9.87, 27.37]], "largest_force_eV_per_A": 0.044}, "notes_on_the_results": {"warnings": ["The slab of BaTiF₆ carries a field, by which its levels are put 0.21 eV lower at the interface than in its middle. The values are less sure for that.", "In r²SCAN's narrower gaps the two crystals' bands overlap, so charge that passes between them may make the offsets too small.", "The joined cell has rearranged, moving an atom of F in BaTiF₆ by 1.4 Å, and another search could end elsewhere."]}, "run_times": ["structure search with the learned potential PET-MAD and D3 (216 atoms): 657 s on 16 vCPUs (AMD EPYC).", "r²SCAN+rVV10 potentials and edges of a bulk crystal in our DFT code, 2 runs (8 atoms): 5 s each on 16 vCPUs (AMD EPYC).", "HSE06 band edges of a bulk crystal in our DFT code, 2 runs (8 atoms): 7 to 17 s each on 16 vCPUs (AMD EPYC).", "r²SCAN+rVV10 relaxation of a slab in our DFT code, 3 runs (72 to 216 atoms): 146 to 960 s each on 16 vCPUs (AMD EPYC, Intel Xeon).", "r²SCAN+rVV10 single point of a slab in our DFT code, 3 runs (72 to 216 atoms): 97 to 478 s each on 16 vCPUs (AMD EPYC)."]}